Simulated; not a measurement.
{"formula": "TiMo2Sn", "space_group": "Ama2", "property": "plasma frequency and Fermi velocity", "method": {"name": "r²SCAN", "program": "The DFT code and BoltzTraP2 26.3.1", "known_error": "In our tests on 28 metals, its plasma frequencies missed the measured ones by 13% in the median and were mostly too high, most of all in the magnets Fe and FeSn, at 1.7 and 2.6 times the measured."}, "notes": ["BoltzTraP2 interpolated the bands from 1720 irreducible k-points. The sums over the Fermi surface are at 300 K, without spin–orbit coupling. The plasma frequency is Drude's, unscreened. All electrons are taken to have one mean free path λ, which isn't calculated. Correlations that make electrons heavier are left out."], "structure": {"cell": {"a": 5.145, "b": 7.184, "c": 7.228}, "sites": [["Ti", "4b", 0.25, 0.1293, 0], ["Mo", "4a", 0, 0, 0.3865], ["Mo", "4b", 0.25, 0.3754, 0.2518], ["Sn", "4b", 0.25, 0.2578, 0.6294]], "relaxed_in": "r²SCAN", "starting_structure": "a guess, made by putting other elements into another crystal's structure, and relaxing or resizing it with learned potentials"}, "values": {"plasma_frequency_eV": 2.09, "rms_fermi_velocity_1e5_m_per_s": 2.73, "resistivity_times_mean_free_path_1e-16_ohm_m2": 33.0, "lowest_plasma_frequency_eV": 1.81, "highest_plasma_frequency_eV": 2.47, "resistivity_times_mean_free_path_along_best_axis_1e-16_ohm_m2": 25.3, "resistivity_times_mean_free_path_along_worst_axis_1e-16_ohm_m2": 42.3}, "ground_state": {"method": "r²SCAN", "program": "dft", "energy_above_hull_meV_per_atom": 7, "magnetic_order": "none"}, "notes_on_the_results": {"notes": ["The plasma frequency is 2.47 eV along a, 1.92 along c and 1.81 along b, with a root mean square of 2.09. On their own k-mesh, these sums have 0.37 states per eV and atom at the Fermi level.", "The resistivity times λ is 25.3 × 10⁻¹⁶ Ω m² along a, 36.2 along c and 42.3 along b, with a harmonic mean of 33.0."]}, "run_times": {"this_property": ["r²SCAN single point with band energies (8 atoms, 320 k-points, bands at 111 k-points): 26 s on 4 vCPUs (AMD EPYC).", "r²SCAN single point with band energies, 6 runs (8 atoms, 320 k-points): from 13 s (bands at 250 k-points) to 35 s (bands at 1,720 k-points) on 16 vCPUs (AMD EPYC), summing to 2.0 min.", "BoltzTraP2, band interpolation and Boltzmann transport, 4 runs (8 atoms): from 4 s (10 bands, 111 irreducible k-points) to 17 s (10 bands, 1,720 irreducible k-points) on 4 vCPUs (AMD EPYC), summing to 30 s.", "Together these used 37 vCPU-minutes."]}}